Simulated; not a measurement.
{"series": "Ordered monolayers: R = phenyl; R–SO₃H → RSO₃* + ½ H₂", "what_changes": "the face", "about": "These values are gathered from the members' own records, and the series may have further members that aren't given here. A pair of members is compared in the methods that have both. The methods disagree on it if two put it in opposite orders, each by more than any stated margin, and it's otherwise too close to tell if one is within that margin. Signs are counted likewise. A percentage is null where the mean size is within the margin. Agreement between methods doesn't show that they're right.", "quantities": [{"quantity": "the energy of the equation, per molecule, in eV"}, {"quantity": "the change of work function, in eV", "methods_and_checks": ["Plane-wave PAW DFT in VASP 6.6.1, at 0 K with no vibrations. rev-vdW-DF2 relaxed the structures, and r²SCAN+rVV10, optB88-vdW and BEEF-vdW are single points on those. Each member's value is that of its density nearest to close packing, of up to three, leaving out any so crowded that a sparser layer is over 0.1 eV lower per molecule and lower even per area, and if possible any with an unbound molecule. Its note gives that density, which also moves its values. These calculations missed our marks against measured monolayers, as their changes of work function are off by 69 to 87%, mostly too negative, and their energies are unchecked. A second, harder search of 55 random layers found a packing over 0.1 eV lower for 3 of them, by up to 0.3 eV (16%). It moved their changes of work function, which depend strongly on the packing, by about 0.14 eV (12%) on average, and by up to 1.6 eV."], "members": [{"member": "bare Ag(111)", "note": "At 4.63 molecules per nm².", "rev-vdW-DF2": -1.12, "r²SCAN+rVV10": -1.05, "optB88-vdW": -1.09, "BEEF-vdW": -0.88}, {"member": "bare Al(111)", "note": "At 4.15 molecules per nm². This slab is thin: in single points with six more planes, three layers bound 0.05 to 0.14 eV (3 to 4%) more weakly, and their changes of work function were up to 0.1 eV (8%) more negative.", "rev-vdW-DF2": -1.73, "r²SCAN+rVV10": -1.85, "optB88-vdW": -1.69, "BEEF-vdW": -1.64}, {"member": "bare Au(111)", "note": "At 4.58 molecules per nm².", "rev-vdW-DF2": -1.65, "r²SCAN+rVV10": -1.52, "optB88-vdW": -1.6, "BEEF-vdW": -1.39}, {"member": "bare Co(0001)", "note": "At 4.76 molecules per nm².", "rev-vdW-DF2": -2.73, "r²SCAN+rVV10": -2.82, "optB88-vdW": -2.67, "BEEF-vdW": -2.54}, {"member": "bare Cu(100)", "note": "At 4.51 molecules per nm².", "rev-vdW-DF2": -1.97, "r²SCAN+rVV10": -2.04, "optB88-vdW": -1.98, "BEEF-vdW": -1.8}, {"member": "bare Cu(111)", "note": "At 4.55 molecules per nm².", "rev-vdW-DF2": -2.24, "r²SCAN+rVV10": -2.33, "optB88-vdW": -2.15, "BEEF-vdW": -2.06}, {"member": "bare Ir(111)", "note": "At 4.49 molecules per nm². ", "rev-vdW-DF2": -3.36, "r²SCAN+rVV10": -3.4, "optB88-vdW": -3.31, "BEEF-vdW": -3.17}, {"member": "bare Mo(110)", "note": "At 4.77 molecules per nm².", "rev-vdW-DF2": -2.87, "r²SCAN+rVV10": -3.02, "optB88-vdW": -2.84, "BEEF-vdW": -2.73}, {"member": "bare Ni(111)", "note": "At 4.81 molecules per nm².", "rev-vdW-DF2": -2.73, "r²SCAN+rVV10": -2.74, "optB88-vdW": -2.7, "BEEF-vdW": -2.57}, {"member": "bare NiAl(110)", "note": "At 4.33 molecules per nm².", "rev-vdW-DF2": -2.69, "r²SCAN+rVV10": -2.87, "optB88-vdW": -2.67, "BEEF-vdW": -2.59}, {"member": "bare Pt(111)", "note": "At 5.00 molecules per nm². One of the face's Pt has moved by 1.2 Å under the layer, and the values include that change of the face.", "rev-vdW-DF2": -2.97, "r²SCAN+rVV10": -2.96, "optB88-vdW": -2.93, "BEEF-vdW": -2.76}, {"member": "bare Rh(111)", "note": "At 4.60 molecules per nm².", "rev-vdW-DF2": -2.78, "r²SCAN+rVV10": -2.74, "optB88-vdW": -2.75, "BEEF-vdW": -2.56}, {"member": "bare Ru(0001)", "note": "At 4.54 molecules per nm².", "rev-vdW-DF2": -3.04, "r²SCAN+rVV10": -3.06, "optB88-vdW": -2.99, "BEEF-vdW": -2.83}, {"member": "bare RuAl(110)", "note": "At 3.99 molecules per nm².", "rev-vdW-DF2": -2.46, "r²SCAN+rVV10": -2.52, "optB88-vdW": -2.44, "BEEF-vdW": -2.32}, {"member": "bare Ta(110)", "note": "At 3.72 molecules per nm². A ring has leant over, and binds the metal through its own carbons, so its values are unlike an upright layer's, which in BEEF-vdW is often the lower.", "rev-vdW-DF2": -0.09, "r²SCAN+rVV10": -0.2, "optB88-vdW": -0.03, "BEEF-vdW": 0.03}, {"member": "bare TiN(100)", "note": "At 4.48 molecules per nm².", "rev-vdW-DF2": 0.34, "r²SCAN+rVV10": 0.49, "optB88-vdW": 0.38, "BEEF-vdW": 0.49}, {"member": "bare W(110)", "note": "At 4.72 molecules per nm². ", "rev-vdW-DF2": -3.23, "r²SCAN+rVV10": -3.45, "optB88-vdW": -3.18, "BEEF-vdW": -3.14}], "agreement": {"margin": 0.3, "all methods": {"on_each_member's_sign": {"agree": 16, "disagree": 0, "too_close_to_tell": 1}, "on_each_pair's_order": {"agree": 104, "disagree": 0, "too_close_to_tell": 32}}, "r²SCAN+rVV10 against rev-vdW-DF2": {"on_each_member's_sign": {"agree": 16, "disagree": 0, "too_close_to_tell": 1}, "on_each_pair's_order": {"agree": 105, "disagree": 0, "too_close_to_tell": 31}, "mean_difference": -0.0447, "mean_absolute_difference_as_percent_of_the_mean_size": 4.1, "mean_absolute_difference_in_changes_between_members_as_percent_of_their_mean_size": 10.4}, "optB88-vdW against rev-vdW-DF2": {"on_each_member's_sign": {"agree": 16, "disagree": 0, "too_close_to_tell": 1}, "on_each_pair's_order": {"agree": 107, "disagree": 0, "too_close_to_tell": 29}, "mean_difference": 0.04, "mean_absolute_difference_as_percent_of_the_mean_size": 1.8, "mean_absolute_difference_in_changes_between_members_as_percent_of_their_mean_size": 2.1}, "BEEF-vdW against rev-vdW-DF2": {"on_each_member's_sign": {"agree": 16, "disagree": 0, "too_close_to_tell": 1}, "on_each_pair's_order": {"agree": 104, "disagree": 0, "too_close_to_tell": 32}, "mean_difference": 0.168, "mean_absolute_difference_as_percent_of_the_mean_size": 7.5, "mean_absolute_difference_in_changes_between_members_as_percent_of_their_mean_size": 5.3}}}]}